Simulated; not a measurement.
{"formula": "BaB2S6", "space_group": "Cmce", "property": "band gap", "method": {"name": "HSE06, without phonons or spin–orbit coupling, but for the values that name the coupling", "program": "dft", "known_error": "In our tests on 150 semiconductors to which it gave 1 to 4 eV, HSE06 missed the measured gap by 0.3 eV on average, and was up to about 1 eV too narrow in ionic ones."}, "notes": ["Coordinates of k are in the reciprocal axes of the conventional cell."], "structure": {"cell": {"a": 10.687, "b": 7.316, "c": 9.906}, "sites": [["Ba", "4a", 0, 0, 0], ["B", "8d", 0.3857, 0, 0], ["S", "8f", 0, 0.091, 0.3649], ["S", "16g", 0.2115, 0.1872, 0.5855]], "relaxed_in": "r²SCAN", "starting_structure": "a guess, made by putting other elements into another crystal's structure, and relaxing or resizing it with learned potentials"}, "values": {"band_gap_eV": 3.6, "gap_type": "indirect", "valence_top_at": "zone-boundary point k = (1, 0, 0)", "conduction_bottom_at": "Γ", "least_direct_gap_eV": 3.66, "least_direct_gap_at": "zone-boundary point k = (1, 0, 0)", "band_gap_with_spin_orbit_eV": 3.6}, "ground_state": {"method": "r²SCAN", "program": "dft", "energy_above_hull_meV_per_atom": 0, "band_gap_eV": 2.75, "magnetic_order": "none"}, "notes_on_the_results": {"notes": ["Spin–orbit coupling doesn't change the gap in r²SCAN on this structure, and so is taken not to change HSE06's."]}, "run_times": {"this_property": ["HSE06 single point with band energies (18 atoms, 32 k-points, bands at 1 k-point): 25 s on 16 vCPUs (AMD EPYC).", "r²SCAN+SOC single point with band energies (18 atoms, 32 k-points, with a search for the band edges over many further k-points): 18 s on 16 vCPUs (AMD EPYC).", "Together these used 11 vCPU-minutes.", "Of these, the runs added for a study of the band edges with spin–orbit coupling (methods run: r²SCAN+SOC) used 4.8 vCPU-minutes.", "A calculation may also rest on runs that weren't added for it."]}}